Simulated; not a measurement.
{"property": "segregation of a dopant, solute or vacancy to a planar fault", "host": "Mo", "host_structure": "bcc", "fault": "coherent twin boundary on (1 1 2)", "guest": "Ir on a site of Mo", "series": ["Guests on sites of Mo at the coherent twin boundary on (1 1 2) in bcc Mo"], "definition": "A segregation energy is that of the cell with the guest at a site, less that with it at the reference, 9.0 Å from the fault's middle. A negative one means that the fault binds the guest. The crystal is mirrored across the boundary.", "method": "r²SCAN, with plane waves and PAW, in a fixed periodic cell of 168 sites, in which the faults lie 18 Å apart and the guest 8.9 Å from its images. The learned potential PET-MAD, which knows no charge, relaxed 15 starts, with the guest or its neighbours pushed off each site. r²SCAN relaxed every atom, from each ideal site, keeping each start's symmetry, with each grain's centre held sideways, and also the joint centre of the two twin planes. The plane waves faded out smoothly about a cutoff of 570 eV, with Gaussian smearing of 0.2 eV, and energies are taken to zero width. It was relaxed on 4×4×1 k-points, and its energy is on 7×7×2. The DFT code's search for lower electronic states ran on each final structure, on the coarser mesh, and included magnetic ones. PBEsol and RPBE repeated the main sites as single points on r²SCAN's structures, at 330 and 330 eV. The structures were scaled by 0.993 for PBEsol and 1.008 for RPBE, which brings the pure host to that functional's own volume. There is no spin–orbit coupling, and no vibration or temperature. Neighbours are listed out to 3.33 Å, or to 1.22 times the nearest one's distance if that is more.", "known_errors": "These segregation energies haven't been checked against measurements. Wider or longer cells, or denser k-meshes, moved the energies of ten substitutional solutes in nonmagnetic elemental metals by 0.005 eV (5%) on average, and at most by 0.02. Larger cells weren't tried in compounds. A search with three times the starts and no symmetry changed one of 13 cases drawn at random, none of them an interstitial, by over 0.01 eV. That was Ni in TiN, by 0.06, which can leave its site in several directions. A metal's expansion is an estimate, corrected by the finer mesh's stress and a guessed stiffness, and can differ by 0.05 Å from its relaxed structure's.", "segregation_energy_on_the_site_nearest_the_fault's_middle_eV": {"r2SCAN": -0.582, "PBEsol": -0.557, "RPBE": -0.534}, "agreement": "The methods agree on the sign. They span 0.048, or 9% of their mean size.", "lowest_site_near_the_fault": {"height_ang": -1.36, "segregation_energy_eV": {"r2SCAN": -0.589, "PBEsol": -0.579, "RPBE": -0.554}}, "sites": [{"height_ang": 0.0, "segregation_energy_eV": {"r2SCAN": -0.582, "PBEsol": -0.557, "RPBE": -0.534}, "r2SCAN": {"without_the_guest": {"neighbours_ang": "2 Mo at 2.729, 2 Mo at 2.762, 4 Mo at 2.767, 4 Mo at 3.171, 2 Mo at 3.186", "bader_charge_e": 0.0}, "neighbours_ang": "2 Mo at 2.738, 1 Mo at 2.752, 4 Mo at 2.777, 1 Mo at 2.820, 4 Mo at 3.113, 2 Mo at 3.199", "move_off_the_site_ang": 0.05, "bader_charge_e": -1.36, "segregation_on_the_coarser_mesh_eV": -0.566}}, {"height_ang": -1.36, "segregation_energy_eV": {"r2SCAN": -0.589, "PBEsol": -0.579, "RPBE": -0.554}, "r2SCAN": {"without_the_guest": {"neighbours_ang": "1 Mo at 2.698, 3 Mo at 2.711, 2 Mo at 2.729, 2 Mo at 2.767, 1 Mo at 3.130, 2 Mo at 3.143, 2 Mo at 3.171", "bader_charge_e": -0.02}, "neighbours_ang": "1 Mo at 2.690, 3 Mo at 2.701, 1 Mo at 2.730, 1 Mo at 2.792, 2 Mo at 2.829, 1 Mo at 3.030, 4 Mo at 3.105", "move_off_the_site_ang": 0.08, "bader_charge_e": -1.37, "segregation_on_the_coarser_mesh_eV": -0.59}}, {"height_ang": -2.61, "segregation_energy_eV": {"r2SCAN": -0.183}, "r2SCAN": {"without_the_guest": {"neighbours_ang": "2 Mo at 2.711, 1 Mo at 2.719, 2 Mo at 2.729, 2 Mo at 2.734, 1 Mo at 2.762, 4 Mo at 3.143, 1 Mo at 3.150, 1 Mo at 3.186", "bader_charge_e": 0.01}, "neighbours_ang": "1 Mo at 2.733, 2 Mo at 2.741, 2 Mo at 2.766, 1 Mo at 2.772, 2 Mo at 2.782, 2 Mo at 3.076, 1 Mo at 3.102, 2 Mo at 3.119, 1 Mo at 3.159", "move_off_the_site_ang": 0.03, "bader_charge_e": -1.38, "segregation_on_the_coarser_mesh_eV": -0.197}}, {"height_ang": -7.75, "segregation_energy_eV": {"r2SCAN": 0.004}, "r2SCAN": {"without_the_guest": {"neighbours_ang": "7 Mo at 2.728, 1 Mo at 2.735, 6 Mo at 3.150", "bader_charge_e": 0.0}, "neighbours_ang": "1 Mo at 2.755, 6 Mo at 2.764, 1 Mo at 2.769, 5 Mo at 3.102, 1 Mo at 3.109", "move_off_the_site_ang": 0.0, "bader_charge_e": -1.39, "segregation_on_the_coarser_mesh_eV": 0.002}}, {"height_ang": -9.04, "role": "the reference", "stands_at_eV": 0.0, "r2SCAN": {"without_the_guest": {"neighbours_ang": "8 Mo at 2.728, 6 Mo at 3.150", "bader_charge_e": 0.0}, "neighbours_ang": "8 Mo at 2.762, 4 Mo at 3.102, 2 Mo at 3.107", "move_off_the_site_ang": 0.0, "bader_charge_e": -1.38}}], "relaxation_volume_at_the_reference_from_the_cell's_pressure_r2SCAN_ang3": -1.3, "clean_fault_r2SCAN": {"energy_mJ_per_m2": 637, "expansion_along_the_normal_ang": 0.07, "volume_for_each_site_ang3": 15.7}, "perfect_crystal_r2SCAN": {"space_group": "Im-3m (229)", "unstrained_cell_to_which_the_indices_refer": {"a_ang": 3.151, "b_ang": 3.151, "c_ang": 3.151, "alpha": 90.0, "beta": 90.0, "gamma": 90.0}, "bulk_modulus_at_fixed_shape_and_sites_GPa": 272}, "structures_r2SCAN": {"about": "The atoms are those nearest the guest, in Å from it, with z along the fault's normal.", "cell_ang": [[0.0, -8.912, 0.0], [8.186, 4.456, 0.0], [0.0, 0.0, 36.151]], "at_a_height_of_0.0_ang": ["Ir 0.000 0.000 0.000", "Mo -0.839 0.000 -2.606", "Mo -0.839 0.000 2.606", "Mo -2.752 0.000 0.000", "Mo 0.989 -2.222 -1.342", "Mo 0.989 -2.222 1.342", "Mo 0.989 2.222 -1.342", "Mo 0.989 2.222 1.342", "Mo 2.820 0.000 0.000", "Mo -1.730 2.214 -1.339", "Mo -1.730 2.214 1.339", "Mo -1.730 -2.214 -1.339", "Mo -1.730 -2.214 1.339", "Mo 1.876 0.000 -2.591", "Mo 1.876 0.000 2.591", "Mo -3.572 0.000 -2.600", "Mo -3.572 0.000 2.600", "Mo 0.083 4.456 0.000", "Mo 0.075 -2.223 -3.891", "Mo 0.075 -2.223 3.891", "Mo 0.075 2.223 -3.891", "Mo 0.075 2.223 3.891", "Mo 3.714 -2.222 -1.359", "Mo 3.714 -2.222 1.359", "Mo 3.714 2.222 -1.359", "Mo 3.714 2.222 1.359"], "at_the_reference": ["Ir 0.000 0.000 0.000", "Mo -0.913 0.000 -2.604", "Mo 0.913 0.000 2.604", "Mo -0.923 2.256 1.300", "Mo 2.763 0.000 0.002", "Mo 0.923 2.256 -1.300", "Mo -0.923 -2.256 1.300", "Mo 0.923 -2.256 -1.300", "Mo -2.763 0.000 -0.002", "Mo -1.792 2.194 -1.264", "Mo 1.792 2.194 1.264", "Mo -1.792 -2.194 -1.264", "Mo 1.792 -2.194 1.264", "Mo -1.798 0.000 2.533", "Mo 1.798 0.000 -2.533", "Mo 3.635 0.000 2.565", "Mo -3.635 0.000 -2.565", "Mo -3.638 -2.225 1.282", "Mo 3.638 2.225 -1.282", "Mo -3.638 2.225 1.282", "Mo 3.638 -2.225 -1.282", "Mo 0.004 2.226 3.858", "Mo -0.004 2.226 -3.858", "Mo 0.004 -2.226 3.858", "Mo -0.004 -2.226 -3.858", "Mo 0.000 -4.456 0.000"]}, "run_times": ["r²SCAN relaxation of the perfect crystal, in the DFT code (1 atoms): 13 s on 8 vCPUs (AMD EPYC).", "a search of a boundary's structures on the learned potential PET-MAD (28 atoms): 36 s on 16 vCPUs (Intel Xeon).", "r²SCAN relaxation of a fault, with single points of it and of the perfect crystal, in the DFT code, in which at least one calculation stopped for want of memory (28 atoms): 1,728 s on 16 vCPUs (AMD EPYC).", "a search of a guest's sites and forms on the learned potential PET-MAD (168 atoms): 79 s on 16 vCPUs (AMD EPYC).", "r²SCAN runs of the wide cell without a guest, in the DFT code, 2 runs (168 atoms): 222 to 1,948 s each on 16 vCPUs (AMD EPYC).", "r²SCAN relaxation and single point of a guest at one site, in the DFT code, 5 runs (168 atoms): 2,568 to 3,230 s each on 32 vCPUs (AMD EPYC).", "PBEsol search for the perfect crystal's volume, in the DFT code (1 atoms): 5 s on 8 vCPUs (AMD EPYC).", "PBEsol single points on r²SCAN's structures, in the DFT code, 3 runs (168 atoms): 869 to 1,806 s each on 16 vCPUs (AMD EPYC, Intel Xeon).", "RPBE search for the perfect crystal's volume, in the DFT code (1 atoms): 6 s on 8 vCPUs (AMD EPYC).", "RPBE single points on r²SCAN's structures, in the DFT code, 3 runs (168 atoms): 1,315 to 1,519 s each on 16 vCPUs (AMD EPYC, Intel Xeon)."]}